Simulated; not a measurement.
{"reaction": "Ti(CH3)Cl3 + SiH3 → Ti(CH3)Cl2 + SiH3Cl", "what": "Abstraction in the gas: SiH3 takes Cl from Ti.", "about": "One reaction of two uncharged molecules in the gas. The first is a precursor for atomic layer or chemical vapour deposition, a fragment of one or the product of its earlier exchanges, and the other a co-reactant, etchant, by-product or radical that it may meet. Such reactions run where doses overlap, and are only analogues of those on a surface. The reaction was listed by rule, so the same pair may react faster in another way, and its molecules may never have been made. Each is taken as a monomer, though some, such as BH3 and many of Al's, dimerise. Formulas show which atoms are joined, and no multiple bonds.", "method": {"program": "PySCF 2.15.1, in Gaussian basis sets with density fitting. Elements beyond Kr have scalar-relativistic core potentials, and lighter ones no relativity.", "search": "The learned potential OrbMol-v2 searched each molecule's shapes, conformers and spins. It sought the path from random guesses with the bonds half made, and by drawing the free molecules together, and followed each saddle down on both sides. Isomers of one complex are taken to interconvert freely.", "structures": "The lowest few forms of each molecule and the lowest path's saddles were relaxed in ωB97X-D3(BJ), in def2-TZVP with def2-SVP on C and H. So were that path's intermediates, and the reactants' complex and the deepest one where the potential binds them by over 34 kJ/mol, in one whole spin. That functional also gave the harmonic vibrations (by finite differences), the dipoles, the Mayer bond orders and the Hirshfeld charges, whose free atoms are spherical, spin-restricted Hartree–Fock ones.", "energies": "Single points on those structures in def2-TZVPD, with no counterpoise correction. ωB97M-V is the main method, and each molecule has the spin that is lowest in it. Open shells are unrestricted, and so is a singlet saddle, pair's complex or molecule with a partly filled d shell, where ωB97X-D3(BJ) finds that lower. Those states were tested for stability only in that functional, from which the others start. The d⁰ molecules of Cr, Ru and Os were tested too, unless a doubt says otherwise, but are taken as open shells only where all four functionals prefer that by 8 kJ/mol or more, since exact exchange favours it. Other singlet molecules are restricted and untested. r²SCAN has no exact exchange, and usually puts barriers too low. Spin–orbit coupling is left out, but for the levels of free O, OH and halogen atoms, which are from separate first-order PBE0 runs in our DFT code.", "CCSD(T)": "On restricted Hartree–Fock orbitals with a frozen core, in def2-TZVPP, plus MP2's change on going to def2-QZVPP. It isn't extrapolated to a complete basis. Transition metals' outer s and p shells, and the d shells of Ga to Br and In to I, are correlated in these valence bases with no counterpoise correction, which overbinds their saddles and complexes (by up to 26 kJ/mol, or 39%, in a few tests in MP2).", "thermal_terms": "Ideal gases at 1 bar, of rigid rotors with unscaled harmonic vibrations, each in one conformer. The entropy of modes under about 100 cm⁻¹ is damped by Grimme's formula. All the methods share these terms.", "rates": "Transition-state theory from the free reactants over each saddle, with Eckart's tunnelling. That is in series with their meeting, as hard spheres 5 Å across, and with the products' parting, by detailed balance with such a meeting (or for a single product, with its falling apart at kT/h). They're forward rates, in the limit of high pressure, with any complex in a steady state. An error of 10 kJ/mol changes one eightfold at 300 °C. The shared entropies' error can be tenfold too, and isn't in the spread."}, "known_errors": ["Against measurements on small molecules, ωB97M-V missed three of our five marks. Its reaction enthalpies are off by 7 kJ/mol on average (8%) in 27 cases with no transition metal, which passed, and by 20 (24%) in 14 with one, which missed. Its 16 rates of abstraction are off threefold on average, which passed. Its 12 other rates are off twentyfold, and their changes between like cases by 106%, which missed. The worst are its only two of transition metals: Ti(NMe2)4 with NH3 is ten million times too slow, for no known reason, and Fe(CO)4 with H2, which changes spin, 20,000 times too fast. Its 20 activation energies are off by 7 kJ/mol (42%), which missed. In that order CCSD(T), which lacks that Ti case, is off by 6%, 16%, elevenfold, eightfold and 21%. Four more cases have no calculated rate. Nearly all the rates are of silanes and germanes, and none is of Mo, W, Ru, Rh or Ir, nor of an exchange between centres, a silylation, an addition to an oxo or a transfer of O.", "In 47 random cases with a rate, most of them small, a separate search from other random starts gave one over ten times higher in 1 (2%), by 300,000 times, and over ten times lower in 2.", "DFT refines only the potential's lowest saddle for a stage, unless that fails. "], "molecules": {"Ti(CH3)Cl3": {"spin": "singlet", "reacting_bonds": ["Ti–Cl 2.17 Å, order 1.15"], "dipole_D": 1.74, "symmetry_number": 3}, "SiH3": {"spin": "doublet", "dipole_D": 0.01, "symmetry_number": 3}, "Ti(CH3)Cl2": {"spin": "doublet", "dipole_D": 1.8, "symmetry_number": 2}, "SiH3Cl": {"spin": "singlet", "reacting_bonds": ["Si–Cl 2.05 Å, order 1.13"], "charges_e": ["Si +0.34"], "dipole_D": 1.34, "symmetry_number": 3}}, "reaction_enthalpy_at_298_K_kJ_mol": {"ωB97M-V": -73.2, "PW6B95-D3(BJ)": -54.8, "PBE0-D3(BJ)": -44.7, "r²SCAN-D4": -9.8, "CCSD(T)": -40.2, "range": "63.4 kJ/mol, 142% of their mean size", "signs": "agree"}, "of_which_zero_point_kJ_mol": 5.4, "reaction_entropy_at_298_K_J_mol_K": 23.2, "ωB97M-V_reaction_free_energy_at_1_bar_kJ_mol": {"100 °C": -81.4, "200 °C": -82.8, "300 °C": -84.1, "400 °C": -85.2}, "paths": [{"whole_spin": "doublet", "tries": 264, "path": "The lowest found. A lower one may exist.", "stages": [{"saddle_between": "the reactants' complex and the products' complex, by descents in DFT", "imaginary_mode_cm-1": "62i", "enthalpy_over_the_free_reactants_at_298_K_kJ_mol": {"ωB97M-V": -7.7, "PW6B95-D3(BJ)": -17.3, "PBE0-D3(BJ)": -15.5, "r²SCAN-D4": -8.7, "CCSD(T)": -1.5, "range": "15.8 kJ/mol, 156% of their mean size", "signs": "too near zero to tell"}, "of_which_zero_point_kJ_mol": 8.9, "entropy_at_298_K_J_mol_K": -152.1, "parting": ["Ti–Cl 2.25 Å, order 0.95"], "forming": ["Si–Cl 2.82 Å, order 0.20"], "other_bonds_between_the_two": ["Ti–Si 2.75 Å, order 0.48"], "charge_on_the_first_reactants_atoms_e": -0.1, "spin_on_them": 0.55, "structure_Å": "Ti 0.00 0.00 0.00; C -0.27 -1.21 -1.63; H -1.16 -0.91 -2.21; H -0.37 -2.24 -1.26; H 0.64 -1.10 -2.23; Cl 0.30 1.89 -1.10; Cl -1.94 -0.64 0.93; Cl 1.74 -0.67 1.13; Si -1.02 1.91 1.70; H -1.36 1.36 3.03; H 0.13 2.84 1.80; H -2.18 2.52 1.01"}], "lowest_complexes_found": [{"what": "the products' complex", "enthalpy_over_the_free_reactants_at_298_K_kJ_mol": {"ωB97M-V": -113.3, "PW6B95-D3(BJ)": -94.2, "PBE0-D3(BJ)": -83.8, "r²SCAN-D4": -41.1, "range": "72.2 kJ/mol, 87% of their mean size", "signs": "agree"}, "entropy_at_298_K_J_mol_K": -125.8, "parting": ["Ti–Cl 2.49 Å, order 0.40"], "forming": ["Si–Cl 2.12 Å, order 0.90"], "charge_on_the_first_reactants_atoms_e": -0.23, "spin_on_them": 0.99}, {"what": "the reactants' complex", "enthalpy_over_the_free_reactants_at_298_K_kJ_mol": {"ωB97M-V": -11.2, "PW6B95-D3(BJ)": -22.5, "PBE0-D3(BJ)": -20.6, "r²SCAN-D4": -14.9, "range": "11.3 kJ/mol, 65% of their mean size", "signs": "agree"}, "entropy_at_298_K_J_mol_K": -137.6, "parting": ["Ti–Cl 2.19 Å, order 1.12"], "forming": ["Si–Cl 3.33 Å, order 0.03"], "other_bonds_between_the_two": ["Ti–Si 2.91 Å, order 0.33"], "charge_on_the_first_reactants_atoms_e": -0.06, "spin_on_them": 0.36}]}], "rates": {"°C": [100, 200, 300, 400], "log10_rate_constant_cm3_per_molecule_and_s": {"ωB97M-V": [-13.3, -13.4, -13.4, -13.4], "PW6B95-D3(BJ)": [-12.0, -12.4, -12.6, -12.7], "PBE0-D3(BJ)": [-12.2, -12.6, -12.7, -12.8], "r²SCAN-D4": [-13.2, -13.3, -13.3, -13.3], "CCSD(T)": [-14.2, -14.1, -14.0, -13.9], "range": [2.2, 1.7, 1.4, 1.2]}, "ωB97M-V_log10_chance_per_collision": [-4.0, -4.1, -4.2, -4.2], "ωB97M-V_limited_at_300_°C_by": "a saddle", "ωB97M-V_tunnelling_factor_at_the_highest_saddle": [1.0, 1.0, 1.0, 1.0]}, "doubts": ["Some of these results are doubtful; see the notes after them."], "notes_on_the_results": {"doubts": ["Its highest saddle lies below the free reactants in electronic energy, where transition-state theory overstates the rate. No barrier was sought on the way into the complex before it."]}, "run_times": ["search over shapes, conformers and spins, with the learned potential OrbMol-v2, 4 runs (4 to 8 atoms): 12 to 20 s each on 4 vCPUs (AMD EPYC, Intel Xeon).", "ωB97X-D3(BJ) relaxations and vibrations, and single points in four functionals, in PySCF (8 atoms): 237 s on 8 vCPUs (AMD EPYC).", "ωB97X-D3(BJ) relaxations and vibrations, and single points in four functionals, in PySCF, 2 runs (4 to 5 atoms): 22 to 37 s each on 4 vCPUs (AMD EPYC).", "ωB97X-D3(BJ) relaxations and vibrations, and single points in four functionals, in PySCF (7 atoms): 207 s on 16 vCPUs (Intel Xeon).", "search for a reaction's path, with the learned potential OrbMol-v2, 2 runs (12 atoms): 138 to 490 s each on 16 vCPUs (AMD EPYC, Intel Xeon).", "ωB97X-D3(BJ) saddle search and vibrations, and single points in four functionals, in PySCF (12 atoms): 4,083 s on 8 vCPUs (AMD EPYC).", "ωB97X-D3(BJ) relaxation of a complex, its vibrations, and single points in four functionals, in PySCF, 2 runs (12 atoms): 1,171 to 1,297 s each on 8 vCPUs (AMD EPYC, Intel Xeon).", "CCSD(T) in a triple-zeta basis, and MP2 in that and a quadruple-zeta one, in PySCF (12 atoms): 10,220 s on 32 vCPUs (AMD EPYC).", "CCSD(T) in a triple-zeta basis, and MP2 in that and a quadruple-zeta one, in PySCF, 2 runs (7 to 8 atoms): 796 to 1,877 s each on 8 vCPUs (AMD EPYC).", "CCSD(T) in a triple-zeta basis, and MP2 in that and a quadruple-zeta one, in PySCF, 2 runs (4 to 5 atoms): 16 to 24 s each on 4 vCPUs (AMD EPYC)."]}